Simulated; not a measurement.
{"formula": "FrKSe5", "space_group": "Cm", "property": "effective masses", "method": {"name": "r²SCAN+rVV10 without spin–orbit coupling or phonons, as the bare bands' conductivity masses, averaged over each edge's carriers at 300 K", "program": "The DFT code and BoltzTraP2 26.3.1", "known_error": "In our tests against HSE06 with spin–orbit coupling, r²SCAN's mean masses were 8% off for the electrons of 12 semiconductors and 13% off for the holes of nine, which were mostly too light."}, "notes": ["A carrier's mass is the harmonic mean over directions.", "The distance to the next band is the least at one k-point, among the states within 0.1 eV of the edge.", "Spin–orbit coupling on its heavy atoms can change the masses markedly.", "Coordinates of k are in the reciprocal axes of the conventional cell.", "The remaining notes are on the crystal's structure and ground state.", "Nearly all the compounds of Fr from which the hull is built are copies of like elements' compounds, so a missing competing phase is likelier than usual.", "The gap in r²SCAN+rVV10 is typically 20 to 30% too narrow, by our tests."], "caution": "The crystal's structure or ground state is in some doubt; see the notes after the results.", "structure": {"cell": {"a": 11.973, "b": 8.981, "c": 4.842, "beta": 120.01}, "sites": [["Fr", "2a", 0, 0, 0], ["K", "2a", 0.3679, 0, 0.7637], ["Se", "2a", 0.6621, 0, 0.4497], ["Se", "4b", 0.11, 0.2925, 0.6724], ["Se", "4b", 0.2969, 0.25, 0.1735]], "relaxed_in": "r²SCAN+rVV10", "starting_structure": "a guess, made by putting other elements into another crystal's structure, with its cell estimated from like compounds, by learned potentials and a fit to DFT's volumes"}, "values": {"electron_mass_mₑ": 0.47, "electron_masses_by_direction_mₑ": {"at 17° from the normal to the bc plane": 0.19, "at 17° from c": 2.1, "along b": 2.1}, "electron_density_of_states_mass_mₑ": 0.83, "effective_density_of_conduction_states_at_300_K_per_cm3": 1.9e+19, "conduction_bottom_at": "zone-boundary point k = (1, 0, 0)", "distance_to_the_next_conduction_band_eV": 0.88, "hole_mass_mₑ": 1.4, "hole_masses_by_direction_mₑ": {"along b": 0.74, "at 24° from the normal to the bc plane": 1.8, "at 19° from [10−1]": 3.7}, "hole_density_of_states_mass_mₑ": 2.0, "effective_density_of_valence_states_at_300_K_per_cm3": 7.3e+19, "valence_top_at": "Γ", "distance_to_the_next_valence_band_eV": 0.29}, "ground_state": {"method": "r²SCAN+rVV10", "program": "dft", "energy_above_hull_meV_per_atom": 30, "magnetic_order": "none"}, "notes_on_the_results": {"notes": ["The remaining notes are on the crystal's structure and ground state.", "The crystal's relaxation moved far from the starting structure."]}, "run_times": {"this_property": ["r²SCAN+rVV10 single point with band energies (7 atoms, 45 k-points, bands at 84 k-points): 79 s on 4 vCPUs (Intel Xeon).", "r²SCAN+rVV10 single point with band energies, 4 runs (7 atoms, 45 k-points): from 29 s (bands at 297 k-points) to 53 s (bands at 320 k-points) on 16 vCPUs (Intel Xeon), summing to 2.8 min.", "BoltzTraP2, band interpolation and Boltzmann transport (7 atoms, 4 bands, 604 irreducible k-points): 7 s on 4 vCPUs (AMD EPYC).", "Together these used 51 vCPU-minutes."]}}